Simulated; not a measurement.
{"formula": "Y3Rh9Sn3B2", "space_group": "P-62m", "property": "Bader charges", "method": {"name": "r²SCAN, with Bader's analysis of the density", "program": "our DFT code", "known_error": "In our tests on over 100 crystals, our DFT code's and VASP's mean charges of an element differed by 0.01 e in the median, and by about 0.3 e at most, in perchlorates, where our DFT code's match a calculation with all the electrons."}, "notes": ["Sites are numbered by element in the order of the structure's list, and are given only where an element's atoms differ by 0.05 e or more.", "A Bader charge is not an oxidation state: in a salt it's usually smaller, and in an alloy it also counts how the atoms share the space.", "Our own script averages the atoms' charges, and gives any maximum of the density on a bond between two like atoms of a non-metal or metalloid to those atoms.", "Electrons between the atoms, as in an electride, count as an atom's unless the density has a maximum there.", "The values leave out spin–orbit coupling."], "values": {"mean_charges_e": {"Y": 1.72, "Rh": -0.71, "Sn": 0.51, "B": -0.15}, "charges_of_unlike_sites_e": {"Rh1": -0.76, "Rh2": -0.68}, "mean_basin_volumes_Å3": {"Y": 13.6, "Rh": 18.0, "Sn": 16.5, "B": 8.5}}, "structure": {"cell": {"a": 9.714, "c": 3.298}, "sites": [["Y", "3f", 0.4081, 0, 0], ["Rh", "3g", 0.1662, 0, 0.5], ["Rh", "6k", 0.1946, 0.7026, 0.5], ["Sn", "3f", 0.7541, 0, 0], ["B", "2c", "1/3", "2/3", 0]], "relaxed_in": "r²SCAN", "starting_structure": "a guess, made by putting other elements into another crystal's structure, and relaxing or resizing it with learned potentials"}, "ground_state": {"method": "r²SCAN", "program": "our DFT code", "energy_above_hull_meV_per_atom": 0, "magnetic_order": "none"}, "run_times": {"this_property": ["Our DFT code, r²SCAN single point with Bader charges (17 atoms, 375 k-points): 72 s on 4 vCPUs (AMD EPYC)."]}}